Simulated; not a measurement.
{"formula": "CdPb2O2At2", "space_group": "C2/m", "property": "Bader charges", "method": {"name": "r²SCAN+rVV10, with Bader's analysis of the density", "program": "our DFT code", "known_error": "In our tests on over 100 crystals, our DFT code's and VASP's mean charges of an element differed by 0.01 e in the median, and by about 0.3 e at most, in perchlorates, where our DFT code's match a calculation with all the electrons."}, "notes": ["A Bader charge is not an oxidation state: in a salt it's usually smaller, and in an alloy it also counts how the atoms share the space.", "Our own script averages the atoms' charges, and gives any maximum of the density on a bond between two like atoms of a non-metal or metalloid to those atoms.", "The values leave out spin–orbit coupling.", "The remaining notes are on the crystal's structure and ground state.", "Nearly all the compounds of At from which the hull is built are copies of like elements' compounds, so a missing competing phase is likelier than usual.", "Spin–orbit coupling, left out unless a result names it, is strong in At. In our r²SCAN tests it raised four astatides' formation energies by 0.2 eV per At atom, lowered KAtF₄'s by as much, and narrowed the astatides' gaps by up to 0.9 eV.", "The gap of an oxide of Zn, Cd, In or tetravalent Sn in r²SCAN+rVV10 is often half the real one.", "With spin–orbit coupling a gap in r²SCAN+rVV10 is usually too narrow, so it needn't be nearer the real one than the gap without."], "structure": {"cell": {"a": 12.588, "b": 4.073, "c": 8.519, "beta": 121.94}, "sites": [["Cd", "2a", 0, 0, 0], ["Pb", "4i", 0.1967, 0, 0.795], ["O", "4i", 0.1909, 0, 0.0588], ["At", "4i", 0.4285, 0, 0.6766]], "relaxed_in": "r²SCAN+rVV10", "starting_structure": "a guess, made by putting other elements into another crystal's structure, with its cell estimated from like compounds, by learned potentials and a fit to DFT's volumes"}, "values": {"mean_charges_e": {"Cd": 1.03, "Pb": 1.22, "O": -1.22, "At": -0.51}, "mean_basin_volumes_Å3": {"Cd": 17.4, "Pb": 25.2, "O": 14.3, "At": 44.4}}, "ground_state": {"method": "r²SCAN+rVV10", "program": "our DFT code", "energy_above_hull_meV_per_atom": 2, "magnetic_order": "none"}, "run_times": {"this_property": ["Our DFT code, r²SCAN+rVV10 single point with Bader charges (7 atoms, 200 k-points): 33 s on 4 vCPUs (Intel Xeon)."]}}